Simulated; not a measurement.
{"film": "amorphous Ga–Zn oxide (Ga:Zn = 2:1)", "defect": "an oxygen vacancy", "series": "Oxygen vacancies in amorphous Ga–Zn oxide (Ga:Zn = 2:1), from site to site", "method": "Plane-wave PAW DFT in our DFT code, at the one k-point (¼, ¼, ¼) and at the film's own fixed lattice. r²SCAN found the structures, with the middle of a smooth cutoff at 330 eV in the searches and then at 540 eV. HSE06, DD-PBE0 and HISS are single points at those structures, at 510 eV. DD-PBE0 has 1/ε∞ = 0.313 of exact exchange, by the film's calculated ε∞, and HISS is a double range-separated hybrid. An even number of electrons was relaxed without spin, and then tested for a lower magnetic state in r²SCAN, but in the hybrids only at saddles with a narrow gap. \"HSE06, relaxed\" is no single point, but has each structure converged again in HSE06. At each charge DFT relaxed starting structures about the site, and for a full shell that stayed there a learned potential proposed more. The lowest form at the site was taken, which needn't be the lowest in the cell. Where hops were searched, it then settled, step by step, into any lower minimum that it reaches with its electrons kept, either over less than 0.2 eV or, if that minimum is no hop away, by a way no higher than its lowest hop. Values are for the settled form unless they say otherwise. A vacancy lies at that O site of the perfect film which is left over when all O are matched to those by the least movement, so it can move while trapped electrons stay on some of the same metals. An ionised one often settles at another site, and its main level then includes that move. Annealing, which wasn't done, would let an ionised one find lower sites and the glass close up further about it, and so raise its levels. A hop moves an O or H by over 1.5 Å to another site, or changes what an H is bonded to. It keeps any trapped electrons at every minimum and saddle on its way, and in r²SCAN has a barrier back of at least 0.15 eV. Its barrier is r²SCAN's highest saddle over the start, with no zero-point energy or correction for images. Where it has several, those within 0.1 eV of that one were tested too, and some lower ones, as where its prefactor is large. Its rate adds the waiting time over any of them that lengthens the wait by a quarter or more in some method. An untested one may still be the slowest. A rate is along that one way, and counts no time in any minimum but the start. A hop's end may fall further. A single hop may be undone, so these aren't the activation energies of diffusion. Climbing-image nudged elastic bands (NEBs) ran towards the likeliest neighbouring minima. A saddle was sought at each hump, and any that converged was relaxed down both sides, until saddles, or NEBs with no hump, joined the two ends, or a few rounds had run. The lowest hops found are given, with each sort of end in turn. Rates are from harmonic transition-state theory with quantum modes and no thermal expansion, times Skodje and Truhlar's tunnelling factor for a parabolic barrier. A prefactor is one saddle's rate divided by exp(−barrier/kT), so it includes the zero-point energy, which the barrier leaves out. Every method's rate has r²SCAN's prefactor, in which any other mode within 15 cm⁻¹ of zero counts as 15. The modes are the whole cell's, at the lower cutoff. Structures and charges are r²SCAN's. In, Ga and Zn count as bonded to O within 2.65, 2.35 and 2.5 Å, and to H within 2.45, 2.2 and 2.25. A bond to O is broken or made if it passes that by 0.15 Å on both sides. Coordinates are in Å from the O, the vacant site, the H or the middle of two H.", "film's_making": "The film is modelled by 8 cubic, periodic and stoichiometric cells of 168 atoms, with no surface and no hydrogen of their own. A learned potential cooled each from a melt, at 10 K/ps from 1,900 to 700 K, at no pressure. r²SCAN relaxed the cells to zero pressure, though a cube keeps a shear stress of about 1 GPa, and aged them: it put a vacancy (neutral, and +2) or a proton at each O, or a hydride beside each metal atom, relaxed, undid that and relaxed again, and kept any form that was over 0.04 eV lower with no O–O or metal–metal bond. A wider search can still find lower ones. A sputtered or ALD film isn't made so, and its structure may differ.", "known_errors": "At 34 sites r²SCAN's search was repeated with twice the effort and another seed. Of their 50 lowest barriers, 37 stayed within 0.05 eV. The rest moved by a median of 24%, and three several-fold, mostly as the defect began in another form. At the full cutoff and with opposite finite differences, 12 hops' r²SCAN prefactors moved by 0.08 of a decade (root mean square; 20%), but the harmonic approximation itself wasn't tested. Converged again in cells eight times as large, in r²SCAN at the lower cutoff, 61 barriers moved by 0.10 eV (root mean square; 12% of their mean), and most where the defect rearranges the film widely. Nine more had saddles whose filled level lay over r²SCAN's conduction edge or within 0.3 eV of it, and at least four of those ionised. Even with their electrons kept at the defect, the nine fell by 25% on average (17% in HSE06 at those structures), and two by over 75%. At the same structures, 31 r²SCAN barriers differed in VASP by 0.05 eV (root mean square; 6%). Against the RPA at the same structures, 36 barriers of defects with H were on average 12% lower in r²SCAN, and 7 to 8% in HSE06 and DD-PBE0, while HISS's scattered by 12%. For 24 of bare vacancies, the root mean square difference was 5% in HSE06 and DD-PBE0, 10% in r²SCAN and 14% in HISS. ", "lab_check": "We found no measured barrier or rate that is known to be this defect's, so these values are unchecked. Models of films' anneals and transistors' drift that were built on like calculations have missed their tests against measurements.", "cell": {"atoms": "Ga48 Zn24 O96", "side_Å": 12.84, "film's_density_g/cm³": 5.08}, "site": "cell 6, site 79 (Ga3), an O that was chosen at random, apart from its cell's others", "charges": [{"charge": "+2", "start": {"vacant_O_site_in_the_perfect_film,_which_isn't_the_chosen_one": {"its_metals_(and_how_many_O_each_has)": "Ga at 1.84 Å (4 O), Ga at 1.87 Å (4 O), Zn at 2.10 Å (4 O)", "Bader_charge_e": -1.28, "electron's_potential_energy_over_the_mean_at_O_eV": 0.32}}, "search": "25 relaxations at neighbouring places, 90 NEBs and 98 saddles", "hops": [{"hop": "the vacancy moves", "saddles_on_the_way": 2, "film's_change": {"furthest_move": "O by 2.80 Å", "move_over_0.5_Å": "6 O, 1 Ga and 2 Zn", "bonds_broken": "3 Ga–O and 2 Zn–O", "bonds_made": "3 Ga–O and 2 Zn–O"}, "saddle": {"its_unstable_mode_moves_most": "O", "moving_O's_metals": "Ga at 1.79 Å (4 O), Ga at 1.80 Å (4 O)", "atoms_within_3.5_Å_of_the_moving_O_xyz": "O 0.00 0.00 0.00; Ga 1.01 0.86 1.20; Ga -1.69 -0.61 -0.11; Ga 1.23 -2.21 0.80; O 1.34 -0.78 2.14; Ga 2.29 -0.06 -1.40; O 2.50 1.01 0.13; O -1.46 -1.53 -1.71; O 1.10 0.44 -2.67; Ga -0.58 -0.31 -2.85; O 2.11 -1.85 -0.86; O -2.16 -1.35 1.47; O 0.20 2.99 -0.68; O -3.09 0.46 -0.87; O -0.19 -3.28 0.39; O 0.68 2.20 2.41; Zn 0.42 2.35 -2.45", "imaginary_wavenumber_cm⁻¹": 45}, "end": {"metals_about_the_emptied_site": "Ga2Zn"}, "end_over_the_start_eV": {"r²SCAN": -0.38, "HSE06": -0.4, "DD-PBE0": -0.36, "HISS": -0.34, "HSE06, relaxed": -0.39}, "barrier_eV": {"r²SCAN": 0.54, "HSE06": 0.56, "DD-PBE0": 0.59, "HISS": 0.62, "HSE06, relaxed": 0.56}, "barrier's_range_across_methods": {"eV": 0.08, "percent_of_their_mean": 14}, "zero-point_change_eV": -0.02, "rates": {"100 °C": {"prefactor_THz": 3.7, "log10_of_the_rate_per_second": {"r²SCAN": 5.3, "HSE06": 5.0, "DD-PBE0": 4.5, "HISS": 4.2, "HSE06, relaxed": 5.0}, "range_in_decades": 1.1}, "250 °C": {"prefactor_THz": 3.6, "log10_of_the_rate_per_second": {"r²SCAN": 7.4, "HSE06": 7.2, "DD-PBE0": 6.8, "HISS": 6.6, "HSE06, relaxed": 7.1}, "range_in_decades": 0.8}, "400 °C": {"prefactor_THz": 3.5, "log10_of_the_rate_per_second": {"r²SCAN": 8.5, "HSE06": 8.4, "DD-PBE0": 8.1, "HISS": 7.9, "HSE06, relaxed": 8.3}, "range_in_decades": 0.6}}}, {"hop": "the vacancy moves", "saddles_on_the_way": 3, "film's_change": {"furthest_move": "O by 2.41 Å", "move_over_0.5_Å": "6 O, 3 Ga and 3 Zn", "bonds_broken": "4 Ga–O and 1 Zn–O", "bonds_made": "2 Ga–O and 3 Zn–O"}, "saddle": {"its_unstable_mode_moves_most": "O", "moving_O's_metals": "Ga at 1.77 Å (4 O), Zn at 1.99 Å (5 O)", "atoms_within_3.5_Å_of_the_moving_O_xyz": "O 0.00 0.00 0.00; Ga 0.12 -1.65 -0.63; Zn -0.09 0.86 1.80; Ga 2.45 0.62 0.97; O 1.54 -0.33 2.22; O 1.67 2.25 0.71; O 1.06 -2.82 0.51; O -1.49 -0.18 2.69; O -1.93 1.09 -2.25; O 0.80 2.03 -2.43; O -3.15 -0.81 -0.27; Ga -2.69 -0.98 1.61; O -1.25 -2.93 -0.79; O 0.83 -2.10 -2.39; Ga 1.59 -2.16 2.19", "imaginary_wavenumber_cm⁻¹": 103}, "end": {"metals_about_the_emptied_site": "Ga3"}, "end_over_the_start_eV": {"r²SCAN": -0.12, "HSE06": -0.19, "DD-PBE0": -0.21, "HISS": -0.29, "HSE06, relaxed": -0.19}, "barrier_eV": {"r²SCAN": 0.69, "HSE06": 0.62, "DD-PBE0": 0.62, "HISS": 0.52, "HSE06, relaxed": 0.63}, "barrier's_range_across_methods": {"eV": 0.16, "percent_of_their_mean": 26}, "zero-point_change_eV": -0.01, "rates": {"100 °C": {"prefactor_THz": 6.1, "log10_of_the_rate_per_second": {"r²SCAN": 3.5, "HSE06": 4.4, "DD-PBE0": 4.4, "HISS": 5.7, "HSE06, relaxed": 4.3}, "range_in_decades": 2.2}, "250 °C": {"prefactor_THz": 6.7, "log10_of_the_rate_per_second": {"r²SCAN": 6.2, "HSE06": 6.8, "DD-PBE0": 6.9, "HISS": 7.8, "HSE06, relaxed": 6.8}, "range_in_decades": 1.6}, "400 °C": {"prefactor_THz": 7.1, "log10_of_the_rate_per_second": {"r²SCAN": 7.7, "HSE06": 8.2, "DD-PBE0": 8.2, "HISS": 8.9, "HSE06, relaxed": 8.1}, "range_in_decades": 1.2}}}, {"hop": "the vacancy moves", "saddles_on_the_way": 2, "film's_change": {"furthest_move": "O by 1.91 Å", "move_over_0.5_Å": "5 O, 2 Ga and 1 Zn", "bonds_broken": "4 Ga–O and 1 Zn–O", "bonds_made": "3 Ga–O and 2 Zn–O"}, "saddle": {"its_unstable_mode_moves_most": "O", "moving_O's_metals": "Ga at 1.77 Å (4 O), Zn at 1.85 Å (3 O)", "atoms_within_3.5_Å_of_the_moving_O_xyz": "O 0.00 0.00 0.00; Ga -1.10 -0.72 -1.19; Zn 1.59 0.89 -0.32; Ga -0.39 -0.05 2.55; O -0.76 -2.48 -0.68; O -1.41 1.38 2.10; O -2.80 -0.32 -0.63; Ga 0.25 -2.77 0.88; O 1.53 2.50 0.64; O -0.53 -1.87 2.31; O 2.82 -0.34 -1.11; O 1.43 0.33 2.72; Zn -2.83 1.10 0.75; O 2.07 -2.70 0.62", "imaginary_wavenumber_cm⁻¹": 47}, "end": {"metals_about_the_emptied_site": "Ga2Zn"}, "end_over_the_start_eV": {"r²SCAN": -0.77, "HSE06": -0.82, "DD-PBE0": -0.84, "HISS": -0.91, "HSE06, relaxed": -0.82}, "barrier_eV": {"r²SCAN": 0.73, "HSE06": 0.71, "DD-PBE0": 0.68, "HISS": 0.55, "HSE06, relaxed": 0.72}, "barrier's_range_across_methods": {"eV": 0.19, "percent_of_their_mean": 28}, "zero-point_change_eV": 0.03, "rates": {"100 °C": {"prefactor_THz": 3.1, "log10_of_the_rate_per_second": {"r²SCAN": 2.6, "HSE06": 2.9, "DD-PBE0": 3.4, "HISS": 5.1, "HSE06, relaxed": 2.8}, "range_in_decades": 2.5}, "250 °C": {"prefactor_THz": 4.3, "log10_of_the_rate_per_second": {"r²SCAN": 5.6, "HSE06": 5.8, "DD-PBE0": 6.1, "HISS": 7.4, "HSE06, relaxed": 5.7}, "range_in_decades": 1.8}, "400 °C": {"prefactor_THz": 4.9, "log10_of_the_rate_per_second": {"r²SCAN": 7.2, "HSE06": 7.4, "DD-PBE0": 7.6, "HISS": 8.6, "HSE06, relaxed": 7.3}, "range_in_decades": 1.4}}}]}, {"charge": "0", "start": {"vacant_O_site_in_the_perfect_film": {"its_metals_(and_how_many_O_each_has)": "Ga at 1.87 Å (4 O), Ga at 1.90 Å (4 O), Ga at 1.94 Å (4 O)", "Bader_charge_e": -1.31, "electron's_potential_energy_over_the_mean_at_O_eV": -0.77}, "trapped_electrons": {"of_the_highest_filled_level": "Ga with 3 O has 20% (and gains 0.61 e), Ga with 3 O has 19% (and gains 0.60 e)", "closest_of_those_metals": "Ga–Ga at 2.39 Å, against 3.05 in the perfect film"}}, "search": "12 relaxations at neighbouring places, 37 NEBs and 41 saddles", "ionising": "It can give electrons to the conduction band. In r²SCAN the lowest such way found has its top 1.80 eV over the start. That is only an upper bound, and has no rate, since the band lies well over its true edge at this k-point.", "hops": [{"hop": "the vacancy moves", "saddles_on_the_way": 4, "film's_change": {"furthest_move": "O by 2.58 Å", "move_over_0.5_Å": "6 O and 3 Ga", "bonds_broken": "5 Ga–O and 1 Zn–O", "bonds_made": "3 Ga–O and 1 Zn–O"}, "saddle": {"its_unstable_mode_moves_most": "O", "moving_O's_metals": "Ga at 1.88 Å (3 O), Ga at 2.06 Å (4 O), Ga at 2.17 Å (4 O), Ga at 2.18 Å (4 O)", "atoms_within_3.5_Å_of_the_moving_O_xyz": "O 0.00 0.00 0.00; Ga -1.52 -0.59 0.94; Ga 1.21 0.56 1.57; Ga 1.08 -0.97 -1.61; Ga -0.16 1.56 -1.51; O 2.49 -0.81 -0.44; O -0.31 2.84 -0.12; O -2.12 1.02 1.77; O 1.58 1.68 -2.13; O 0.29 1.75 2.67; O -2.79 -1.68 0.23; O 2.76 1.50 1.15; O 2.03 -1.06 2.44; Ga -1.75 2.75 1.03", "imaginary_wavenumber_cm⁻¹": 301}, "end": {"trapped_electrons": {"of_the_highest_filled_level": "Ga with 3 O has 22% (and gains 0.70 e), Ga with 3 O has 16% (and gains 0.51 e)", "closest_of_those_metals": "Ga–Ga at 2.58 Å, against 3.21 in the perfect film"}, "metals_about_the_emptied_site": "Ga2Zn"}, "end_over_the_start_eV": {"r²SCAN": -0.47, "HSE06": -0.56, "DD-PBE0": -0.59, "HISS": -0.66, "HSE06, relaxed": -0.56}, "barrier_eV": {"r²SCAN": 1.58, "HSE06": 1.74, "DD-PBE0": 1.92, "HISS": 2.13, "HSE06, relaxed": 1.74}, "barrier's_range_across_methods": {"eV": 0.55, "percent_of_their_mean": 30}, "zero-point_change_eV": -0.06, "rates": {"100 °C": {"prefactor_THz": 320.0, "log10_of_the_rate_per_second": {"r²SCAN": -6.9, "HSE06": -9.0, "DD-PBE0": -11.5, "HISS": -14.3, "HSE06, relaxed": -9.0}, "range_in_decades": 7.4}, "250 °C": {"prefactor_THz": 270.0, "log10_of_the_rate_per_second": {"r²SCAN": -0.8, "HSE06": -2.3, "DD-PBE0": -4.1, "HISS": -6.1, "HSE06, relaxed": -2.3}, "range_in_decades": 5.3}, "400 °C": {"prefactor_THz": 260.0, "log10_of_the_rate_per_second": {"r²SCAN": 2.6, "HSE06": 1.4, "DD-PBE0": 0.0, "HISS": -1.5, "HSE06, relaxed": 1.4}, "range_in_decades": 4.1}}, "notes": ["At the saddle, in DD-PBE0 and HISS, two electrons are unpaired, though the structure was found without spin."]}]}], "note_on_the_runs": "A run of rough relaxations has up to four, with the time of all and the steps of the longest.", "run_times": ["rough r²SCAN relaxations of a search, in our DFT code, 12 runs (167 atoms): 470 to 1,352 s each on 4 vCPUs (AMD EPYC, Intel Xeon).", "rough r²SCAN bands, with their saddles and descents, in our DFT code, 84 runs (167 atoms): 138 to 9,139 s each on 4 vCPUs (AMD EPYC, Intel Xeon).", "rough r²SCAN bands, with their saddles and descents, in our DFT code, 43 runs (167 atoms): 120 to 2,372 s each on 8 vCPUs (AMD EPYC, Intel Xeon).", "r²SCAN saddle search and single point, in our DFT code, 5 runs (167 atoms): 224 to 930 s each on 8 vCPUs (AMD EPYC, Intel Xeon).", "single points in HSE06, DD-PBE0, HISS, with the search for lower states, in our DFT code, 8 runs (167 atoms): 36 to 267 s each on one H100.", "HSE06 saddle search and single point, in our DFT code, 4 runs (167 atoms): 24 to 30 s each on one H100.", "r²SCAN relaxation and single point, in our DFT code, 4 runs (167 atoms): 156 to 405 s each on 8 vCPUs (AMD EPYC, Intel Xeon).", "HSE06 relaxation and single point, in our DFT code, 4 runs (167 atoms): 20 to 38 s each on one H100.", "the whole cell's rough r²SCAN force constants, by finite differences, in our DFT code, 6 runs (167 atoms): 158 to 195 s each on one H100."]}